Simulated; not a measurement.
{"formula": "Ra4TeI5", "space_group": "Immm", "property": "Bader charges", "method": {"name": "r²SCAN+rVV10, with Bader's analysis of the density", "program": "our DFT code", "known_error": "In our tests on over 100 crystals, our DFT code's and VASP's mean charges of an element differed by 0.01 e in the median, and by about 0.3 e at most, in perchlorates, where our DFT code's match a calculation with all the electrons."}, "notes": ["Sites are numbered by element in the order of the structure's list, and are given only where an element's atoms differ by 0.05 e or more.", "A Bader charge is not an oxidation state: in a salt it's usually smaller, and in an alloy it also counts how the atoms share the space.", "Our own script averages the atoms' charges, and gives any maximum of the density on a bond between two like atoms of a non-metal or metalloid to those atoms.", "Electrons between the atoms, as in an electride, count as an atom's unless the density has a maximum there.", "The values leave out spin–orbit coupling.", "The remaining notes are on the crystal's structure and ground state.", "Nearly all the compounds of Ra from which the hull is built are copies of like elements' compounds, so a missing competing phase is likelier than usual."], "values": {"mean_charges_e": {"Ra": 1.43, "Te": -1.57, "I": -0.83}, "charges_of_unlike_sites_e": {"Ra1": 1.37, "Ra2": 1.49}, "mean_basin_volumes_Å3": {"Ra": 35.4, "Te": 58.2, "I": 57.2}}, "structure": {"cell": {"a": 5.335, "b": 9.283, "c": 20.328}, "sites": [["Ra", "4g", 0, 0.2543, 0], ["Ra", "4i", 0, 0, 0.3194], ["Te", "2c", 0.5, 0.5, 0], ["I", "2b", 0, 0.5, 0.5], ["I", "8l", 0, 0.2369, 0.1724]], "relaxed_in": "r²SCAN+rVV10", "starting_structure": "a guess, made by putting other elements into another crystal's structure, with its cell estimated from like compounds, by learned potentials and a fit to DFT's volumes"}, "ground_state": {"method": "r²SCAN+rVV10", "program": "our DFT code", "energy_above_hull_meV_per_atom": 87, "magnetic_order": "none"}, "notes_on_the_results": {"notes": ["The basins leave out 3% of the cell, where the density is under 0.001 electrons per bohr³.", "The remaining notes are on the crystal's structure and ground state.", "The crystal's relaxation began in space group C2/m with 10 atoms in the primitive cell, and ended within 0.03 Å of the higher symmetry of space group Immm."]}, "run_times": {"this_property": ["Our DFT code, r²SCAN+rVV10 single point with Bader charges (10 atoms, 200 k-points): 34 s on 16 vCPUs (AMD EPYC)."]}}